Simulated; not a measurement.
{"formula": "SrSnSi3O9", "space_group": "P-6c2", "property": "Bader charges", "method": {"name": "r²SCAN, with Bader's analysis of the density", "program": "our DFT code", "known_error": "In our tests on over 100 crystals, our DFT code's and VASP's mean charges of an element differed by 0.01 e in the median, and by about 0.3 e at most, in perchlorates, where our DFT code's match a calculation with all the electrons."}, "notes": ["Sites are numbered by element in the order of the structure's list, and are given only where an element's atoms differ by 0.05 e or more.", "A Bader charge is not an oxidation state: in a salt it's usually smaller, and in an alloy it also counts how the atoms share the space.", "Our own script averages the atoms' charges, and gives any maximum of the density on a bond between two like atoms of a non-metal or metalloid to those atoms.", "The values leave out spin–orbit coupling.", "The remaining notes are on the crystal's structure and ground state.", "The gap in r²SCAN is typically 20 to 30% too narrow, by our tests."], "values": {"mean_charges_e": {"Sr": 1.73, "Sn": 2.7, "Si": 3.33, "O": -1.6}, "charges_of_unlike_sites_e": {"O1": -1.7, "O2": -1.56}, "mean_basin_volumes_Å3": {"Sr": 19.2, "Sn": 9.6, "Si": 2.8, "O": 16.4}}, "structure": {"cell": {"a": 6.614, "c": 9.902}, "sites": [["Sr", "2a", 0, 0, 0], ["Sn", "2c", "1/3", "2/3", 0], ["Si", "6k", 0.4379, 0.0497, 0.25], ["O", "6k", 0.4157, 0.2852, 0.25], ["O", "12l", 0.0873, 0.3969, 0.1135]], "relaxed_in": "r²SCAN", "starting_structure": "a guess, made by putting other elements into another crystal's structure, and relaxing or resizing it with learned potentials"}, "ground_state": {"method": "r²SCAN", "program": "our DFT code", "energy_above_hull_meV_per_atom": 0, "magnetic_order": "none"}, "run_times": {"this_property": ["Our DFT code, r²SCAN single point with Bader charges (28 atoms, 144 k-points): 53 s on 4 vCPUs (AMD EPYC)."]}}